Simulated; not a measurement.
{"property": "segregation of a dopant, solute or vacancy to a planar fault", "host": "Ir", "host_structure": "fcc", "fault": "top of the slip by 1/6[1 1 -2] on (1 1 1)", "guest": "Cd on a site of Ir", "series": ["Guests on sites of Ir at the top of the slip by 1/6[1 1 -2] on (1 1 1) in fcc Ir"], "definition": "A segregation energy is that of the cell with the guest at a site, less that with it at the reference, 10.0 Å from the fault's middle. A negative one means that the fault binds the guest. The crystal has slipped by 0.58 of the vector, where its energy is highest, so a negative one lowers the barrier to slip.", "method": "r²SCAN, with plane waves and PAW, in a fixed periodic cell of 120 sites, in which the faults lie 22 Å apart and the guest 9.4 Å from its images. The learned potential PET-MAD, which knows no charge, relaxed 15 starts, with the guest or its neighbours pushed off each site. r²SCAN relaxed every atom, from each ideal site, keeping each start's symmetry, with each atomic plane's centre held sideways. The plane waves faded out smoothly about a cutoff of 570 eV, with Gaussian smearing of 0.2 eV, and energies are taken to zero width. It was relaxed on 4×4×1 k-points, and its energy is on 7×7×2. The DFT code's search for lower electronic states ran on each final structure, on the coarser mesh, and included magnetic ones. PBEsol and RPBE repeated the main sites as single points on r²SCAN's structures, at 330 and 330 eV. The structures were scaled by 0.996 for PBEsol and 1.011 for RPBE, which brings the pure host to that functional's own volume. There is no spin–orbit coupling, and no vibration or temperature. Neighbours are listed out to 3.32 Å, or to 1.22 times the nearest one's distance if that is more.", "known_errors": "These segregation energies haven't been checked against measurements. Wider or longer cells, or denser k-meshes, moved the energies of ten substitutional solutes in nonmagnetic elemental metals by 0.005 eV (5%) on average, and at most by 0.02. Larger cells weren't tried in compounds. A search with three times the starts and no symmetry changed one of 13 cases drawn at random, none of them an interstitial, by over 0.01 eV. That was Ni in TiN, by 0.06, which can leave its site in several directions. A metal's expansion is an estimate, corrected by the finer mesh's stress and a guessed stiffness, and can differ by 0.05 Å from its relaxed structure's.", "segregation_energy_on_the_site_nearest_the_fault's_middle_eV": {"r2SCAN": -0.333, "PBEsol": -0.327, "RPBE": -0.314}, "agreement": "The methods agree on the sign. They span 0.019, or 6% of their mean size.", "sites": [{"height_ang": -1.16, "segregation_energy_eV": {"r2SCAN": -0.333, "PBEsol": -0.327, "RPBE": -0.314}, "r2SCAN": {"without_the_guest": {"neighbours_ang": "2 Ir at 2.695, 3 Ir at 2.707, 6 Ir at 2.719, 1 Ir at 3.220", "bader_charge_e": -0.02}, "neighbours_ang": "2 Ir at 2.725, 2 Ir at 2.760, 4 Ir at 2.772, 2 Ir at 2.794, 1 Ir at 2.821, 1 Ir at 3.152, 1 Ir at 3.322", "move_off_the_site_ang": 0.07, "bader_charge_e": 0.61, "segregation_on_the_coarser_mesh_eV": -0.309}}, {"height_ang": -3.37, "segregation_energy_eV": {"r2SCAN": -0.008, "PBEsol": 0.015, "RPBE": 0.008}, "r2SCAN": {"without_the_guest": {"neighbours_ang": "3 Ir at 2.707, 9 Ir at 2.718", "bader_charge_e": 0.02}, "neighbours_ang": "4 Ir at 2.756, 4 Ir at 2.765, 4 Ir at 2.776", "move_off_the_site_ang": 0.01, "bader_charge_e": 0.63, "segregation_on_the_coarser_mesh_eV": -0.005}}, {"height_ang": -5.58, "segregation_energy_eV": {"r2SCAN": 0.072}, "r2SCAN": {"without_the_guest": {"neighbours_ang": "12 Ir at 2.718", "bader_charge_e": 0.0}, "neighbours_ang": "6 Ir at 2.760, 5 Ir at 2.772, 1 Ir at 2.777", "move_off_the_site_ang": 0.0, "bader_charge_e": 0.62, "segregation_on_the_coarser_mesh_eV": 0.07}}, {"height_ang": -7.8, "segregation_energy_eV": {"r2SCAN": 0.012}, "r2SCAN": {"without_the_guest": {"neighbours_ang": "12 Ir at 2.719", "bader_charge_e": 0.0}, "neighbours_ang": "6 Ir at 2.762, 6 Ir at 2.774", "move_off_the_site_ang": 0.0, "bader_charge_e": 0.62, "segregation_on_the_coarser_mesh_eV": 0.006}}, {"height_ang": -10.02, "role": "the reference", "stands_at_eV": 0.0, "r2SCAN": {"without_the_guest": {"neighbours_ang": "12 Ir at 2.719", "bader_charge_e": 0.0}, "neighbours_ang": "6 Ir at 2.761, 6 Ir at 2.773", "move_off_the_site_ang": 0.0, "bader_charge_e": 0.62}}], "change_in_the_fault's_energy_for_each_percent_of_those_sites_mJ_per_m2": {"about": "It's an estimate for dilute guests spread at random, with no segregation. One part sums the energies on the 6 atomic planes of Ir nearest the fault, and is uncertain by about 1.8, from the reference alone. The other is from the fault's own stress, as each per cent changes the lattice by +0.091%, taken as alike along all axes.", "r2SCAN": -13.6, "its_parts": {"from_the_sites": -13.5, "from_the_lattice": -0.1}}, "relaxation_volume_at_the_reference_from_the_cell's_pressure_r2SCAN_ang3": 3.9, "clean_fault_r2SCAN": {"energy_mJ_per_m2": 730, "expansion_along_the_normal_ang": 0.07, "volume_for_each_site_ang3": 14.26}, "perfect_crystal_r2SCAN": {"space_group": "Fm-3m (225)", "unstrained_cell_to_which_the_indices_refer": {"a_ang": 3.845, "b_ang": 3.845, "c_ang": 3.845, "alpha": 90.0, "beta": 90.0, "gamma": 90.0}, "bulk_modulus_at_fixed_shape_and_sites_GPa": 377}, "structures_r2SCAN": {"about": "The atoms are those nearest the guest, in Å from it, with z along the fault's normal.", "cell_ang": [[8.157, -4.709, 0.0], [0.0, 9.419, 0.0], [-0.571, 1.24, 22.269]], "at_a_height_of_-1.16_ang": ["Cd 0.000 0.000 0.000", "Ir -0.600 1.285 2.326", "Ir 0.813 -1.164 2.327", "Ir 1.376 2.391 -0.066", "Ir 2.760 -0.005 -0.066", "Ir -1.383 -2.400 -0.078", "Ir -2.771 0.001 -0.079", "Ir -1.407 2.389 -0.067", "Ir 1.367 -2.413 -0.066", "Ir -0.008 1.585 -2.302", "Ir 1.368 -0.799 -2.301", "Ir -1.389 -0.802 -2.320", "Ir -1.928 -1.113 2.232", "Ir 2.118 1.222 2.248", "Ir 2.698 1.558 -2.269", "Ir -2.715 1.560 -2.267", "Ir -0.007 -3.132 -2.266", "Ir -3.293 1.236 2.251", "Ir -0.577 -3.470 2.252", "Ir 0.783 3.586 2.257", "Ir 3.496 -1.115 2.259", "Ir -0.580 -0.336 4.456", "Ir -1.944 3.590 2.262", "Ir 2.138 -3.480 2.261", "Ir -0.009 4.694 -0.074", "Ir 4.062 -2.356 -0.072", "Ir 4.073 2.350 -0.076", "Ir 4.072 -0.792 -2.284", "Ir -1.364 3.919 -2.282", "Ir 2.711 -3.143 -2.283"], "at_the_reference": ["Cd 0.000 0.000 0.000", "Ir 1.380 2.390 -0.001", "Ir -1.381 -2.390 0.000", "Ir 2.761 0.000 -0.001", "Ir 1.381 -2.392 0.001", "Ir -2.762 0.000 0.000", "Ir -1.381 2.391 0.000", "Ir 1.383 -0.797 -2.267", "Ir -0.001 -1.599 2.266", "Ir -1.384 0.798 2.267", "Ir 0.000 1.598 -2.267", "Ir 1.385 0.800 2.266", "Ir -1.384 -0.800 -2.267", "Ir -2.709 -1.564 2.213", "Ir 2.707 -1.564 2.214", "Ir -2.708 1.563 -2.214", "Ir -0.001 3.128 2.213", "Ir 2.708 1.564 -2.214", "Ir 0.000 -3.128 -2.214", "Ir -4.078 -2.355 0.000", "Ir 0.000 -4.709 -0.001", "Ir -4.078 2.355 0.000", "Ir 2.721 3.139 2.224", "Ir -4.079 0.788 2.223", "Ir 4.079 -0.788 -2.225", "Ir -2.722 -3.139 -2.226", "Ir -1.359 3.927 -2.225", "Ir 1.358 -3.927 2.224", "Ir 2.722 -3.139 -2.225", "Ir -2.722 3.139 2.224"]}, "run_times": ["r²SCAN relaxation of the perfect crystal, in the DFT code (1 atoms): 14 s on 8 vCPUs (AMD EPYC).", "r²SCAN single points of the perfect crystal, in the DFT code (10 atoms): 239 s on 8 vCPUs (AMD EPYC).", "r²SCAN relaxations and single points along a slip, in the DFT code, 2 runs (10 atoms): 245 to 1,993 s each on 16 vCPUs (AMD EPYC).", "a search of a guest's sites and forms on the learned potential PET-MAD (120 atoms): 39 s on 16 vCPUs (Intel Xeon).", "r²SCAN runs of the wide cell without a guest, in the DFT code, 2 runs (120 atoms): 441 to 1,418 s each on 16 vCPUs (AMD EPYC, Intel Xeon).", "r²SCAN relaxation and single point of a guest at one site, in the DFT code, 5 runs (120 atoms): 1,256 to 4,748 s each on 32 vCPUs (AMD EPYC, Intel Xeon).", "PBEsol search for the perfect crystal's volume, in the DFT code (1 atoms): 5 s on 8 vCPUs (AMD EPYC).", "PBEsol single points on r²SCAN's structures, in the DFT code, 3 runs (120 atoms): 1,013 to 1,255 s each on 16 vCPUs (Intel Xeon, Intel Xeon 6975P-C).", "RPBE search for the perfect crystal's volume, in the DFT code (1 atoms): 4 s on 8 vCPUs (AMD EPYC).", "RPBE single points on r²SCAN's structures, in the DFT code, 3 runs (120 atoms): 900 to 2,183 s each on 16 vCPUs (Intel Xeon, Intel Xeon 6975P-C)."]}